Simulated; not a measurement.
{"film": "amorphous InGaZnO₄", "defect": "one H in an oxygen vacancy", "series": "Single H atoms in oxygen vacancies in amorphous InGaZnO₄, from site to site", "method": "Plane-wave PAW DFT in our DFT code, at the one k-point (¼, ¼, ¼) and at the film's own fixed lattice. r²SCAN found the structures, with the middle of a smooth cutoff at 330 eV in the searches and then at 540 eV. HSE06, DD-PBE0 and HISS are single points at those structures, at 510 eV. DD-PBE0 has 1/ε∞ = 0.276 of exact exchange, by the film's calculated ε∞, and HISS is a double range-separated hybrid. An even number of electrons was relaxed without spin, and then tested for a lower magnetic state in r²SCAN, but in the hybrids only at saddles with a narrow gap. \"HSE06, relaxed\" is no single point, but has each structure converged again in HSE06. At each charge DFT relaxed starting structures about the site, and for a full shell that stayed there a learned potential proposed more. The lowest form at the site was taken, which needn't be the lowest in the cell. Where hops were searched, it then settled, step by step, into any lower minimum that it reaches with its electrons kept, either over less than 0.2 eV or, if that minimum is no hop away, by a way no higher than its lowest hop. Values are for the settled form unless they say otherwise. Only forms with the H on metal were searched, and a hydroxyl beside trapped electrons may lie lower. Further electrons count as the defect's if a metal within 4.2 Å of the H has a good share of them, so their trap may be a new bond beside it. Some starts at −1 moved metals or an O by 1 to 3 Å to make room for one, and how fast such a form arises is unknown. The learned potential followed up only the first round of those starts, and only where that gave a new or lower form. A hop moves an O or H by over 1.5 Å to another site, or changes what an H is bonded to. It keeps any trapped electrons at every minimum and saddle on its way, and in r²SCAN has a barrier back of at least 0.15 eV. Its barrier is r²SCAN's highest saddle over the start, with no zero-point energy or correction for images. Where it has several, those within 0.1 eV of that one were tested too, and some lower ones, as where its prefactor is large. Its rate adds the waiting time over any of them that lengthens the wait by a quarter or more in some method. An untested one may still be the slowest. A rate is along that one way, and counts no time in any minimum but the start. A hop's end may fall further. A single hop may be undone, so these aren't the activation energies of diffusion. Climbing-image nudged elastic bands (NEBs) ran towards the likeliest neighbouring minima. A saddle was sought at each hump, and any that converged was relaxed down both sides, until saddles, or NEBs with no hump, joined the two ends, or a few rounds had run. The lowest hops found are given, with each sort of end in turn. Rates are from harmonic transition-state theory with quantum modes and no thermal expansion, times Skodje and Truhlar's tunnelling factor for a parabolic barrier. A prefactor is one saddle's rate divided by exp(−barrier/kT), so it includes the zero-point energy, which the barrier leaves out. Every method's rate has r²SCAN's prefactor, in which any other mode within 15 cm⁻¹ of zero counts as 15. The modes are the whole cell's, at the lower cutoff. Structures and charges are r²SCAN's. In, Ga and Zn count as bonded to O within 2.65, 2.35 and 2.5 Å, and to H within 2.45, 2.2 and 2.25. A bond to O is broken or made if it passes that by 0.15 Å on both sides. Coordinates are in Å from the O, the vacant site, the H or the middle of two H.", "film's_making": "The film is modelled by 8 cubic, periodic and stoichiometric cells of 168 atoms, with no surface and no hydrogen of their own. A learned potential cooled each from a melt, at 10 K/ps from 1,900 to 700 K, at no pressure. r²SCAN relaxed the cells to zero pressure, though a cube keeps a shear stress of about 1 GPa, and aged them: it put a vacancy (neutral, and +2) or a proton at each O, or a hydride beside each metal atom, relaxed, undid that and relaxed again, and kept any form that was over 0.04 eV lower with no O–O or metal–metal bond. A wider search can still find lower ones. A sputtered or ALD film isn't made so, and its structure may differ.", "known_errors": "At 34 sites r²SCAN's search was repeated with twice the effort and another seed. Of their 50 lowest barriers, 37 stayed within 0.05 eV. The rest moved by a median of 24%, and three several-fold, mostly as the defect began in another form. At the full cutoff and with opposite finite differences, 12 hops' r²SCAN prefactors moved by 0.08 of a decade (root mean square; 20%), but the harmonic approximation itself wasn't tested. Converged again in cells eight times as large, in r²SCAN at the lower cutoff, 61 barriers moved by 0.10 eV (root mean square; 12% of their mean), and most where the defect rearranges the film widely. Nine more had saddles whose filled level lay over r²SCAN's conduction edge or within 0.3 eV of it, and at least four of those ionised. Even with their electrons kept at the defect, the nine fell by 25% on average (17% in HSE06 at those structures), and two by over 75%. At the same structures, 31 r²SCAN barriers differed in VASP by 0.05 eV (root mean square; 6%). Against the RPA at the same structures, 36 barriers of defects with H were on average 12% lower in r²SCAN, and 7 to 8% in HSE06 and DD-PBE0, while HISS's scattered by 12%. For 24 of bare vacancies, the root mean square difference was 5% in HSE06 and DD-PBE0, 10% in r²SCAN and 14% in HISS.", "lab_check": "We found no measured barrier or rate that is known to be this defect's, so these values are unchecked. Models of films' anneals and transistors' drift that were built on like calculations have missed their tests against measurements.", "cell": {"atoms": "In24 Ga24 Zn24 O96", "side_Å": 12.93, "film's_density_g/cm³": 5.84}, "site": "cell 1, site 77 (In2Zn2), an O that was chosen at random, apart from its cell's others", "charges": [{"charge": "+1", "start": {"vacant_O_site_in_the_perfect_film": {"its_metals_(and_how_many_O_each_has)": "Zn at 1.97 Å (4 O), Zn at 2.02 Å (5 O), In at 2.04 Å (5 O), In at 2.24 Å (6 O)", "Bader_charge_e": -1.28, "electron's_potential_energy_over_the_mean_at_O_eV": 0.43}, "hydrogen_is": "H on metal", "hydrogen": [{"nearest_O_Å": 2.812, "its_metals": "Zn at 1.87 Å (3 O), In at 1.87 Å (4 O)", "Bader_charge_e": -0.45}]}, "search": "36 relaxations at neighbouring places, 26 NEBs and 29 saddles", "hops": [{"hop": "from H on metal to a hydroxyl", "saddles_on_the_way": 4, "H_moves_Å": [1.67], "film's_change": {"furthest_move": "Zn by 1.01 Å", "move_over_0.5_Å": "4 Zn and 2 O", "bonds_broken": "3 Zn–O", "bonds_made": "3 Zn–O"}, "saddle": {"its_unstable_mode_moves_most": "H", "hydrogen": [{"nearest_O_Å": 1.527, "its_metals": "In at 1.86 Å (4 O)", "Bader_charge_e": -0.03}], "atoms_within_3.5_Å_of_the_moving_H_xyz": "H 0.00 0.00 0.00; O -0.88 1.25 -0.07; In -0.17 -1.73 -0.66; In -1.28 0.72 2.01; O -1.09 -0.64 -2.32; Zn -1.89 1.07 -1.72; Zn 1.44 -1.44 2.22; Zn 1.82 1.96 1.46; O -2.75 -0.68 1.41; O 0.03 2.38 2.11; O 1.75 2.76 -0.28; O -0.12 -0.67 3.22; In -0.29 3.29 -0.24; O 2.66 0.32 2.05; O -0.04 -2.99 1.59", "imaginary_wavenumber_cm⁻¹": 1064}, "end": {"hydrogen_is": "a hydroxyl", "hydrogen": [{"nearest_O_Å": 0.973, "next_O_Å": 2.43, "between_those_O_Å": 2.86, "nearest_O's_metals": "Zn at 2.00 Å (4 O), In at 2.16 Å (6 O), In at 2.38 Å (5 O)", "Bader_charge_e": 0.56}], "trapped_electrons": {"of_the_highest_filled_level": "In with 3 O has 28% (and gains 0.88 e), Zn with 4 O has 9% (and gains 0.15 e)", "closest_of_those_metals": "In–Zn at 2.88 Å, against 3.18 in the perfect film"}}, "end_over_the_start_eV": {"r²SCAN": -0.38, "HSE06": -0.57, "DD-PBE0": -0.56, "HISS": -0.52, "HSE06, relaxed": -0.6}, "barrier_eV": {"r²SCAN": 0.78, "HSE06": 0.8, "DD-PBE0": 0.83, "HISS": 0.97, "HSE06, relaxed": 0.79}, "barrier's_range_across_methods": {"eV": 0.19, "percent_of_their_mean": 23}, "zero-point_change_eV": -0.03, "rates": {"100 °C": {"prefactor_THz": 12.0, "log10_of_the_rate_per_second": {"r²SCAN": 2.5, "HSE06": 2.3, "DD-PBE0": 1.9, "HISS": -0.1, "HSE06, relaxed": 2.4}, "range_in_decades": 2.6, "H's_rate_over_D's": 2.4}, "250 °C": {"prefactor_THz": 6.6, "log10_of_the_rate_per_second": {"r²SCAN": 5.3, "HSE06": 5.2, "DD-PBE0": 4.9, "HISS": 3.5, "HSE06, relaxed": 5.2}, "range_in_decades": 1.8, "H's_rate_over_D's": 1.8}, "400 °C": {"prefactor_THz": 5.3, "log10_of_the_rate_per_second": {"r²SCAN": 6.9, "HSE06": 6.8, "DD-PBE0": 6.5, "HISS": 5.4, "HSE06, relaxed": 6.8}, "range_in_decades": 1.4, "H's_rate_over_D's": 1.6}}}, {"hop": "from H on metal to a hydroxyl", "saddles_on_the_way": 3, "H_moves_Å": [3.05], "film's_change": {"furthest_move": "Zn by 0.98 Å", "move_over_0.5_Å": "3 Zn and 1 In", "bonds_broken": "2 In–O and 2 Zn–O", "bonds_made": "2 Zn–O"}, "saddle": {"its_unstable_mode_moves_most": "H", "hydrogen": [{"nearest_O_Å": 1.585, "its_metals": "In at 1.73 Å (3 O), Zn at 2.21 Å (5 O)", "Bader_charge_e": -0.06}], "atoms_within_3.5_Å_of_the_moving_H_xyz": "H 0.00 0.00 0.00; O -0.23 -1.19 1.03; In -0.45 0.29 -1.65; Zn 1.32 0.51 1.70; O -0.37 1.25 2.43; Ga 0.01 -2.87 0.34; O -2.35 -0.95 -1.68; O 2.61 -0.48 -1.51; O 2.65 -0.87 1.46; In -1.21 -0.82 2.83; O -2.92 1.12 0.65; In -1.54 2.62 1.18; O 0.35 -1.00 -3.22; O 0.78 -3.10 -1.31; Ga 1.74 -1.92 -2.33", "imaginary_wavenumber_cm⁻¹": 804}, "end": {"hydrogen_is": "a hydroxyl", "hydrogen": [{"nearest_O_Å": 0.981, "next_O_Å": 1.97, "between_those_O_Å": 2.91, "nearest_O's_metals": "Ga at 1.91 Å (4 O), In at 2.21 Å (6 O)", "Bader_charge_e": 0.6}], "trapped_electrons": {"of_the_highest_filled_level": "In with 2 O has 31% (and gains 0.97 e), Zn with 3 O has 10% (and gains 0.17 e)", "closest_of_those_metals": "In–Zn at 2.87 Å, against 3.18 in the perfect film"}}, "end_over_the_start_eV": {"r²SCAN": -0.16, "HSE06": -0.33, "DD-PBE0": -0.31, "HISS": -0.24, "HSE06, relaxed": -0.33}, "barrier_eV": {"r²SCAN": 0.95, "HSE06": 0.86, "DD-PBE0": 0.86, "HISS": 0.87, "HSE06, relaxed": 0.87}, "barrier's_range_across_methods": {"eV": 0.09, "percent_of_their_mean": 10}, "zero-point_change_eV": 0.02, "rates": {"100 °C": {"prefactor_THz": 5.0, "log10_of_the_rate_per_second": {"r²SCAN": -0.2, "HSE06": 1.1, "DD-PBE0": 1.0, "HISS": 0.9, "HSE06, relaxed": 1.0}, "range_in_decades": 1.2, "H's_rate_over_D's": 1.8}, "250 °C": {"prefactor_THz": 4.8, "log10_of_the_rate_per_second": {"r²SCAN": 3.5, "HSE06": 4.4, "DD-PBE0": 4.4, "HISS": 4.3, "HSE06, relaxed": 4.3}, "range_in_decades": 0.9, "H's_rate_over_D's": 1.5}, "400 °C": {"prefactor_THz": 4.8, "log10_of_the_rate_per_second": {"r²SCAN": 5.5, "HSE06": 6.2, "DD-PBE0": 6.2, "HISS": 6.1, "HSE06, relaxed": 6.2}, "range_in_decades": 0.7, "H's_rate_over_D's": 1.5}}}, {"hop": "H moves among the metals", "saddles_on_the_way": 1, "H_moves_Å": [2.91], "film's_change": {"furthest_move": "Zn by 1.04 Å", "move_over_0.5_Å": "2 Zn and 1 O", "bonds_broken": "1 Zn–O", "bonds_made": "2 Zn–O"}, "saddle": {"its_unstable_mode_moves_most": "H", "hydrogen": [{"nearest_O_Å": 2.515, "its_metals": "In at 1.89 Å (6 O)", "Bader_charge_e": -0.43}], "atoms_within_3.5_Å_of_the_moving_H_xyz": "H 0.00 0.00 0.00; In -0.56 1.74 0.48; Zn 1.51 0.05 1.79; Zn -2.27 -0.29 -0.69; O 1.71 1.71 0.71; O -2.18 0.42 1.18; O -1.55 -2.09 -0.86; O -0.04 0.73 2.78; O -1.86 0.34 -2.50; O 3.05 -0.71 0.11; Ga 2.96 1.08 -0.44; O -0.74 2.88 -1.40; O 0.89 1.03 -3.04; In -1.59 -0.71 2.85; Ga -0.82 1.79 -2.88", "imaginary_wavenumber_cm⁻¹": 243}, "end": {"hydrogen_is": "H on metal", "hydrogen": [{"nearest_O_Å": 2.548, "its_metals": "In at 1.82 Å (5 O), Zn at 1.87 Å (4 O)", "Bader_charge_e": -0.41}]}, "end_over_the_start_eV": {"r²SCAN": 1.77, "HSE06": 1.79, "DD-PBE0": 1.8, "HISS": 1.89, "HSE06, relaxed": 1.79}, "barrier_eV": {"r²SCAN": 2.0, "HSE06": 2.03, "DD-PBE0": 2.05, "HISS": 2.2, "HSE06, relaxed": 2.04}, "barrier's_range_across_methods": {"eV": 0.2, "percent_of_their_mean": 10}, "zero-point_change_eV": -0.03, "rates": {"100 °C": {"prefactor_THz": 7.8, "log10_of_the_rate_per_second": {"r²SCAN": -14.2, "HSE06": -14.6, "DD-PBE0": -14.8, "HISS": -16.8, "HSE06, relaxed": -14.6}, "range_in_decades": 2.7, "H's_rate_over_D's": 1.3}, "250 °C": {"prefactor_THz": 6.8, "log10_of_the_rate_per_second": {"r²SCAN": -6.5, "HSE06": -6.8, "DD-PBE0": -6.9, "HISS": -8.4, "HSE06, relaxed": -6.8}, "range_in_decades": 1.9, "H's_rate_over_D's": 1.3}, "400 °C": {"prefactor_THz": 6.4, "log10_of_the_rate_per_second": {"r²SCAN": -2.2, "HSE06": -2.4, "DD-PBE0": -2.6, "HISS": -3.7, "HSE06, relaxed": -2.5}, "range_in_decades": 1.5, "H's_rate_over_D's": 1.2}}}]}], "note_on_the_runs": "A run of rough relaxations has up to four, with the time of all and the steps of the longest.", "run_times": ["rough r²SCAN relaxations of a search, in our DFT code, 9 runs (168 atoms): 241 to 506 s each on 8 vCPUs (AMD EPYC).", "rough r²SCAN bands, with their saddles and descents, in our DFT code, 26 runs (168 atoms): 103 to 1,283 s each on 8 vCPUs (AMD EPYC).", "r²SCAN saddle search and single point, in our DFT code, 3 runs (168 atoms): 282 to 299 s each on 8 vCPUs (AMD EPYC).", "single points in HSE06, DD-PBE0, HISS, with the search for lower states, in our DFT code, 6 runs (168 atoms): 43 to 74 s each on one H200.", "HSE06 saddle search and single point, in our DFT code, 3 runs (168 atoms): 27 to 40 s each on one H200.", "r²SCAN relaxation and single point, in our DFT code, 3 runs (168 atoms): 193 to 284 s each on 8 vCPUs (AMD EPYC).", "HSE06 relaxation and single point, in our DFT code, 3 runs (168 atoms): 22 to 33 s each on one H200.", "the whole cell's rough r²SCAN force constants, by finite differences, in our DFT code, 4 runs (168 atoms): 167 to 196 s each on one H200."]}